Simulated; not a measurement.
{"formula": "TaPt2Se3", "space_group": "P2_1/m", "property": "Bader charges", "method": {"name": "r²SCAN+rVV10, with Bader's analysis of the density", "program": "our DFT code", "known_error": "In our tests on over 100 crystals, our DFT code's and VASP's mean charges of an element differed by 0.01 e in the median, and by about 0.3 e at most, in perchlorates, where our DFT code's match a calculation with all the electrons."}, "notes": ["Sites are numbered by element in the order of the structure's list, and are given only where an element's atoms differ by 0.05 e or more.", "A Bader charge is not an oxidation state: in a salt it's usually smaller, and in an alloy it also counts how the atoms share the space.", "Our own script averages the atoms' charges, and gives any maximum of the density on a bond between two like atoms of a non-metal or metalloid to those atoms.", "Electrons between the atoms, as in an electride, count as an atom's unless the density has a maximum there.", "The values leave out spin–orbit coupling."], "caution": "The crystal's structure or ground state is in some doubt; see the notes after the results.", "structure": {"cell": {"a": 7.317, "b": 3.587, "c": 10.659, "beta": 112.94}, "sites": [["Pt", "2e", 0.0655, 0.25, 0.4332], ["Pt", "2e", 0.4982, 0.25, 0.0924], ["Ta", "2e", 0.2674, 0.25, 0.7031], ["Se", "2e", 0.6416, 0.25, 0.8135], ["Se", "2e", 0.6714, 0.25, 0.4747], ["Se", "2e", 0.879, 0.25, 0.1752]], "relaxed_in": "r²SCAN+rVV10", "starting_structure": "a guess, made by putting other elements into a structure that a learned potential had relaxed, and scaling its cell"}, "values": {"mean_charges_e": {"Pt": -0.33, "Ta": 1.78, "Se": -0.37}, "charges_of_unlike_sites_e": {"Pt1": -0.38, "Pt2": -0.28, "Se1": -0.27, "Se2": -0.38, "Se3": -0.47}, "mean_basin_volumes_Å3": {"Pt": 19.3, "Ta": 12.7, "Se": 25.8}}, "ground_state": {"method": "r²SCAN+rVV10", "program": "our DFT code", "energy_above_hull_meV_per_atom": 236, "magnetic_order": "none"}, "notes_on_the_results": {"notes": ["The remaining notes are on the crystal's structure and ground state.", "The crystal's relaxation moved far from the starting structure."]}, "run_times": {"this_property": ["Our DFT code, r²SCAN+rVV10 single point with Bader charges (12 atoms, 336 k-points): 15 s on 16 vCPUs (AMD EPYC)."]}}